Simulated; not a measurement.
{"material": "P-1 HfZrO₄(101) [baddeleyite (-101)] on P3₁21 Se(10-10)", "family": "junctions of semiconductors and insulators", "design": {"substrate": "Se", "film": "HfZrO4", "fit": 1}, "method": "One abrupt interface between two stoichiometric slabs in vacuum, at 0 K, with the film strained to the substrate. Indices are on the axes of each space group's standard setting. Each crystal was relaxed beforehand in r²SCAN+rVV10 in VASP. The learned potential PET-MAD ranked its faces and endings, and with D3 chose the arrangement, and but for magnetic metals and some other magnets set the film's thinning and inner displacements and each slab's far face, which DFT holds as they are. r²SCAN+rVV10 in our DFT code (PAW, 480 eV, dipole correction) relaxed up to 6 Å on each side of the interface, and the same atoms of each slab alone, for up to three pairs of endings. The values are those of the pair with the highest work of separation less the cost of its two cuts, which is the potential's less what the bare slabs gain in DFT. Band edges are those of the unstrained bulk crystals in HSE06, plus any spin–orbit shift from r²SCAN in VASP, lined up by the atoms' potentials in each slab's middle, and followed to the interface along any field there.", "check_against_measurements": {"summary": "The valence offsets were compared with published measurements on 103 pairs, whatever face was measured, and the conduction offsets on 40, many of them derived from measured gaps. They were 0.91 and 0.93 eV off (root mean square). Half of the valence offsets were within 0.38 eV, but 19 missed by over 1 eV, and the worst by 3.9 eV. Sorted afterwards, those with a face that is said to be made neutral by a partly filled plane, or with a warning of a field, did no better than predicting no change, and those with a gap of over 6 eV were about 1.2 eV off. The work and the dipole are unchecked. About a fifth of the library was added after this comparison: most of its magnets, ordered alloys and semimetals, every crystal of over 24 atoms, and those with Pr, Nd or a noble gas.", "properties": {"valence offset": {"bar": "missed, with a mean error in a change of 0.92 eV, against a bar of 0.35 and 1.76 for predicting no change", "least_change_taken_as_resolved": "0.95 eV"}, "conduction offset": {"bar": "missed, with a mean error in a change of 0.70 eV, against a bar of 0.35 and 1.42 for predicting no change", "least_change_taken_as_resolved": "0.95 eV"}}}, "warnings": ["Under this face, HfZrO₄'s ordered cell has planes with unlike shares of Hf and Zr, where a random alloy's are alike. So its bare levels and the values belong to this ordering and ending, and needn't be the alloy's.", "HfZrO₄ is a small ordered cell, which stands for a crystal whose mixed atoms are usually disordered. Its gap and band edges may differ from a random one's by a few tenths of an eV.", "Nothing tests how far the two crystals would react in time, or whether this interface could be grown. Other faces, endings or oxygen contents can give very different values."], "caution": "Some of these results are doubtful; see the notes after them.", "substrate": {"formula": "Se", "space_group": "P3_121", "lattice_lengths_A": [4.312, 4.312, 5.031], "face": "(10-10)", "cells_in_the_ending": 1, "outer_planes_before_relaxing": "Se, Se at 0.9 Å, Se at 1.7 Å", "hse06_gap_eV": 1.57, "r2scan_rvv10_gap_without_spin_orbit_coupling_eV": 1.09, "spin_orbit_coupling_included": true, "bare_ionisation_energy_eV": 5.43, "bare_electron_affinity_eV": 3.85}, "film": {"formula": "HfZrO4", "space_group": "P-1", "lattice_lengths_A": [5.118, 5.194, 5.295], "face": "(101)", "cells_in_the_ending": 1, "outer_planes_before_relaxing": "O, HfO at 0.7 Å, HfO at 1.1 Å, O₂ at 1.9 Å (the cut goes through a plane of O₂, and leaves it partly filled, with O)", "on_the_relaxed_bare_face": "each element's outermost atom lies at a depth of 0.0 Å for O, 0.9 Å for Hf and 2.7 Å for Zr", "note": "The lattice lengths are the unstrained crystal's, and the bare levels the strained film's.", "hse06_gap_eV": 5.37, "r2scan_rvv10_gap_without_spin_orbit_coupling_eV": 4.29, "spin_orbit_coupling_included": true, "bare_ionisation_energy_eV": 7.6, "bare_electron_affinity_eV": 2.23}, "fit": "2 cells of HfZrO₄(101) on 3 of Se(10-10), with [010] along [0001], in 65.1 Å² and 174 atoms; the film is strained by −3.1% and −4.0% in the plane and +4.5% along its normal", "values": {"valence_offset_eV": -2.01, "conduction_offset_eV": 1.78, "work_of_separation_J_per_m2": 0.5, "shortest_distance_across_A": 2.17, "interface_dipole_eV": 0.16, "alignment": "straddling (type I), with the lower conduction edge in Se and the higher valence edge in Se"}, "standard_errors": {"work_of_separation_J_per_m2": 0.01, "valence_offset_eV": 0.15, "conduction_offset_eV": 0.15, "interface_dipole_eV": 0.06, "shortest_distance_across_A": 0.11}, "definitions": {"valence_offset_eV": "The film's valence edge less the substrate's.", "conduction_offset_eV": "The film's conduction edge less the substrate's.", "work_of_separation_J_per_m2": "The energy to part the interface into two relaxed slabs, with the film still strained.", "shortest_distance_across_A": "The shortest distance between an atom of the substrate and one of the film.", "interface_dipole_eV": "How far joining raises the film's levels against the substrate's, from where a common vacuum level puts them.", "standard_errors": "Rough allowances for tied endings, a field in a slab, charge in r²SCAN's bands or a semimetal's gap on the k-mesh. They aren't statistical, and leave out the method's own error."}, "search": ["the learned potential PET-MAD, with D3's dispersion, relaxed 64 placings of 2 pairs of endings, and has a work of separation of 0.53 J/m² for this one", "Se ends, before relaxing and in one cell of its face, in Se, Se at 0.9 Å, Se at 1.7 Å", "HfZrO₄ ends, before relaxing and in one cell of its face, in O, HfO at 0.7 Å, HfO at 1.1 Å, O₂ at 1.9 Å (the cut goes through a plane of O₂, and leaves it partly filled, with O)", "HfZrO₄'s indices are on its ordered cell's axes, and its (101) is the (-101) face of its parent baddeleyite"], "other_endings": ["in the same DFT with HfZrO₄ ending in O, ZrO at 0.7 Å, ZrO at 1.1 Å, O₂ at 1.9 Å (the cut goes through a plane of O₂, and leaves it partly filled, with O), which ranks 0.03 J/m² behind: valence offset −1.71 eV, conduction offset +2.08 eV, dipole +0.27 eV and work of separation 0.48 J/m², with a bare ionisation energy of 7.41 eV for HfZrO₄ and O–Se nearest across (its joined cell's furthest atom, of Se, moved 1.55 Å; less sure, for a rearranged joined cell)", "another pair of endings ties with the first, in this ranking or in the potential's alone, so its values could have come first"], "bonding": "shortest distance across 2.17 Å (O–Se, the film's atom first); contacts within 1.17 times their covalent radii and 0.7 Å of both atoms' shortest: O–Se 1.5 per nm² at 2.17 Å, Hf–Se 4.6 per nm² at 2.90–3.21 Å", "structure": {"cell_A": [[0.0, 5.031, 0.0], [-12.936, 0.0, 0.0], [0.0, 0.0, 56.0]], "symbols": "Se Se Se Se Se Se Se Se Se Se Se Se Se Se Se Se Se Se Se Se Se Se Se Se Se Se Se Se Se Se Se Se Se Se Se Se Se Se Se Se Se Se Se Se Se Se Se Se Se Se Se Se Se Se O Zr O O Zr O O Hf O O Hf O O Zr O O Zr O O Hf O O Hf O O Zr O O Zr O O Hf O O Hf O O Zr O O Zr O O Hf O O Hf O O Zr O O Zr O O Hf O O Hf O O Zr O O Zr O O Hf O O Hf O O Zr O O Zr O O Hf O O Hf O O Zr O O Zr O O Hf O O Hf O O Zr O O Zr O O Hf O O Hf O O Zr O O Zr O O Hf O O Hf O", "substrate_atoms": 54, "positions_from_the_learned_potential_A": [[-6.02, 4.93, 6.51], [-7.44, 1.6, 7.29], [-6.0, 3.26, 8.2], [-8.17, 5.02, 10.39], [-5.29, 1.68, 11.23], [-8.13, 3.35, 12.08], [-5.98, 0.0, 14.12], [-7.45, 1.68, 14.97], [-5.98, 3.35, 15.82], [-8.13, 0.0, 17.85], [-5.29, 1.68, 18.7], [-8.13, 3.35, 19.55], [-5.98, 0.0, 21.58], [-7.45, 1.68, 22.42], [-6.06, 3.38, 23.3], [-8.43, 0.28, 25.44], [-4.79, 2.1, 27.58], [-8.6, 3.66, 27.12], [-1.71, 4.93, 6.51], [-3.13, 1.6, 7.29], [-1.69, 3.26, 8.2], [-3.86, 5.02, 10.39], [-0.98, 1.68, 11.23], [-3.82, 3.35, 12.08], [-1.66, 0.0, 14.12], [-3.14, 1.68, 14.97], [-1.66, 3.35, 15.82], [-3.82, 0.0, 17.85], [-0.98, 1.68, 18.7], [-3.82, 3.35, 19.55], [-1.66, 0.0, 21.58], [-3.13, 1.68, 22.41], [-1.74, 3.37, 23.28], [-4.61, 0.57, 25.78], [-1.04, 1.5, 26.25], [-3.33, 3.9, 26.79], [-10.33, 4.93, 6.51], [-11.75, 1.6, 7.29], [-10.32, 3.26, 8.2], [-12.48, 5.02, 10.39], [-9.61, 1.68, 11.23], [-12.44, 3.35, 12.08], [-10.29, 0.0, 14.12], [-11.76, 1.68, 14.97], [-10.29, 3.35, 15.82], [-12.44, 0.0, 17.85], [-9.61, 1.68, 18.7], [-12.44, 3.35, 19.55], [-10.29, 0.0, 21.58], [-11.74, 1.66, 22.5], [-10.3, 3.37, 23.29], [-12.52, 4.82, 25.66], [-9.96, 1.86, 26.33], [-12.68, 3.15, 27.38], [-3.02, 2.69, 49.49], [-11.21, 2.3, 48.56], [-0.12, 3.37, 48.59], [-12.8, 0.89, 48.36], [-1.62, 2.03, 48.17], [-3.44, 0.96, 47.74], [-10.98, 3.59, 47.1], [-12.88, 4.49, 46.81], [-1.84, 3.41, 46.61], [-1.41, 0.87, 46.2], [-3.28, 4.88, 46.04], [-11.61, 0.65, 45.65], [-12.7, 3.16, 45.16], [-1.58, 2.39, 44.6], [-3.48, 3.42, 44.45], [-3.08, 0.9, 44.17], [-11.44, 1.95, 44.05], [-0.34, 1.25, 43.43], [-1.4, 3.76, 43.08], [-3.27, 4.46, 42.54], [-11.65, 3.45, 42.39], [-11.18, 0.89, 42.08], [-0.16, 4.91, 41.93], [-2.03, 0.58, 41.39], [-3.09, 3.09, 41.04], [-11.42, 2.41, 40.46], [-0.39, 3.43, 40.31], [-12.87, 0.92, 40.02], [-1.84, 1.95, 39.87], [-3.71, 1.26, 39.29], [-11.23, 3.77, 38.94], [-0.17, 4.48, 38.4], [-2.08, 3.46, 38.25], [-1.61, 0.91, 37.94], [-3.52, 4.92, 37.79], [-11.86, 0.59, 37.25], [-12.92, 3.11, 36.89], [-1.85, 2.42, 36.31], [-3.76, 3.45, 36.16], [-3.3, 0.93, 35.87], [-11.68, 1.96, 35.73], [-0.6, 1.27, 35.15], [-1.66, 3.78, 34.79], [-3.5, 4.5, 34.23], [-11.88, 3.47, 34.09], [-11.46, 0.92, 33.79], [-0.43, 4.93, 33.63], [-2.26, 0.65, 33.09], [-3.33, 3.18, 32.65], [-11.65, 2.42, 32.18], [-0.58, 3.45, 32.02], [-0.17, 0.92, 31.65], [-2.07, 2.0, 31.44], [-10.43, 1.12, 31.11], [-11.48, 3.57, 30.47], [-0.39, 4.59, 30.08], [-2.21, 3.52, 29.97], [-1.86, 0.92, 29.65], [-3.72, 4.9, 29.56], [-11.96, 0.38, 28.81], [-9.49, 2.69, 49.49], [-4.75, 2.3, 48.56], [-6.59, 3.37, 48.59], [-6.33, 0.89, 48.36], [-8.09, 2.03, 48.17], [-9.91, 0.96, 47.74], [-4.51, 3.59, 47.1], [-6.41, 4.49, 46.81], [-8.31, 3.41, 46.61], [-7.88, 0.87, 46.2], [-9.75, 4.88, 46.04], [-5.14, 0.65, 45.65], [-6.23, 3.16, 45.16], [-8.05, 2.39, 44.6], [-9.95, 3.42, 44.45], [-9.54, 0.9, 44.17], [-4.97, 1.95, 44.05], [-6.81, 1.25, 43.43], [-7.87, 3.76, 43.08], [-9.74, 4.46, 42.54], [-5.18, 3.45, 42.39], [-4.71, 0.89, 42.08], [-6.63, 4.91, 41.93], [-8.5, 0.58, 41.39], [-9.55, 3.09, 41.04], [-4.95, 2.41, 40.46], [-6.86, 3.43, 40.31], [-6.4, 0.92, 40.02], [-8.31, 1.95, 39.87], [-10.18, 1.26, 39.29], [-4.76, 3.77, 38.94], [-6.64, 4.48, 38.4], [-8.55, 3.46, 38.25], [-8.08, 0.91, 37.94], [-9.99, 4.92, 37.79], [-5.4, 0.59, 37.25], [-6.45, 3.11, 36.89], [-8.31, 2.42, 36.31], [-10.22, 3.45, 36.16], [-9.76, 0.93, 35.87], [-5.21, 1.96, 35.73], [-7.07, 1.27, 35.15], [-8.13, 3.78, 34.79], [-9.98, 4.5, 34.23], [-5.4, 3.47, 34.11], [-4.98, 0.91, 33.79], [-6.89, 4.92, 33.65], [-8.72, 0.64, 33.12], [-9.81, 3.18, 32.66], [-5.17, 2.42, 32.19], [-7.03, 3.43, 32.07], [-6.64, 0.91, 31.68], [-8.54, 1.99, 31.49], [-3.97, 1.14, 31.06], [-5.01, 3.58, 30.49], [-6.89, 4.58, 30.17], [-8.65, 3.5, 30.03], [-8.34, 0.92, 29.68], [-10.18, 4.9, 29.6], [-5.61, 0.18, 28.76]], "relaxed_positions_A": [[-6.02, 4.93, 6.51], [-7.44, 1.6, 7.29], [-6.0, 3.26, 8.2], [-8.17, 5.02, 10.39], [-5.29, 1.68, 11.23], [-8.13, 3.35, 12.08], [-5.98, 0.0, 14.12], [-7.45, 1.68, 14.97], [-5.98, 3.35, 15.82], [-8.13, 0.0, 17.85], [-5.29, 1.68, 18.7], [-8.13, 3.35, 19.55], [-5.98, 0.0, 21.58], [-7.46, 1.69, 22.41], [-6.06, 3.38, 23.31], [-8.44, 0.25, 25.39], [-4.87, 1.98, 27.64], [-8.58, 3.63, 27.09], [-1.71, 4.93, 6.51], [-3.13, 1.6, 7.29], [-1.69, 3.26, 8.2], [-3.86, 5.02, 10.39], [-0.98, 1.68, 11.23], [-3.82, 3.35, 12.08], [-1.66, 0.0, 14.12], [-3.14, 1.68, 14.97], [-1.66, 3.35, 15.82], [-3.82, 0.0, 17.85], [-0.98, 1.68, 18.7], [-3.82, 3.35, 19.55], [-1.66, 0.0, 21.58], [-3.14, 1.67, 22.41], [-1.73, 3.37, 23.29], [-4.56, 0.57, 25.77], [-1.07, 1.53, 26.12], [-3.35, 3.87, 26.82], [-10.33, 4.93, 6.51], [-11.75, 1.6, 7.29], [-10.32, 3.26, 8.2], [-12.48, 5.02, 10.39], [-9.61, 1.68, 11.23], [-12.44, 3.35, 12.08], [-10.29, 0.0, 14.12], [-11.76, 1.68, 14.97], [-10.29, 3.35, 15.82], [-12.44, 0.0, 17.85], [-9.61, 1.68, 18.7], [-12.44, 3.35, 19.55], [-10.29, 0.0, 21.58], [-11.76, 1.66, 22.47], [-10.3, 3.36, 23.29], [-12.5, 4.87, 25.55], [-9.97, 1.83, 26.3], [-12.71, 3.19, 27.26], [-3.01, 2.7, 49.45], [-11.21, 2.31, 48.52], [-0.11, 3.38, 48.54], [-12.79, 0.9, 48.32], [-1.61, 2.04, 48.13], [-3.43, 0.97, 47.7], [-10.97, 3.6, 47.06], [-12.87, 4.5, 46.76], [-1.83, 3.42, 46.56], [-1.41, 0.88, 46.16], [-3.27, 4.9, 46.0], [-11.6, 0.66, 45.61], [-12.69, 3.17, 45.11], [-1.57, 2.4, 44.56], [-3.47, 3.43, 44.4], [-3.07, 0.92, 44.12], [-11.43, 1.96, 44.0], [-0.33, 1.26, 43.39], [-1.39, 3.77, 43.03], [-3.26, 4.48, 42.5], [-11.64, 3.46, 42.34], [-11.17, 0.91, 42.04], [-0.15, 4.92, 41.89], [-2.02, 0.59, 41.35], [-3.08, 3.1, 40.99], [-11.41, 2.42, 40.41], [-0.38, 3.45, 40.26], [-12.86, 0.93, 39.97], [-1.83, 1.96, 39.83], [-3.7, 1.27, 39.24], [-11.22, 3.78, 38.89], [-0.16, 4.49, 38.35], [-2.07, 3.47, 38.2], [-1.6, 0.92, 37.89], [-3.51, 4.93, 37.74], [-11.85, 0.6, 37.2], [-12.91, 3.12, 36.85], [-1.84, 2.43, 36.27], [-3.75, 3.46, 36.12], [-3.29, 0.94, 35.83], [-11.67, 1.97, 35.68], [-0.59, 1.28, 35.1], [-1.65, 3.8, 34.74], [-3.5, 4.52, 34.17], [-11.87, 3.48, 34.05], [-11.44, 0.93, 33.74], [-0.42, 4.94, 33.59], [-2.25, 0.67, 33.05], [-3.33, 3.21, 32.58], [-11.65, 2.43, 32.14], [-0.57, 3.46, 31.98], [-0.16, 0.93, 31.61], [-2.06, 2.01, 31.4], [-10.42, 1.12, 31.07], [-11.47, 3.57, 30.42], [-0.37, 4.61, 30.04], [-2.18, 3.51, 29.91], [-1.85, 0.92, 29.61], [-3.68, 4.88, 29.52], [-11.94, 0.37, 28.76], [-9.48, 2.7, 49.45], [-4.74, 2.31, 48.52], [-6.58, 3.38, 48.54], [-6.33, 0.9, 48.32], [-8.08, 2.04, 48.13], [-9.9, 0.97, 47.7], [-4.51, 3.6, 47.06], [-6.4, 4.5, 46.76], [-8.3, 3.42, 46.56], [-7.87, 0.88, 46.16], [-9.74, 4.9, 46.0], [-5.13, 0.66, 45.61], [-6.22, 3.17, 45.11], [-8.04, 2.4, 44.56], [-9.94, 3.43, 44.4], [-9.53, 0.92, 44.12], [-4.96, 1.96, 44.0], [-6.8, 1.26, 43.39], [-7.86, 3.77, 43.03], [-9.73, 4.48, 42.5], [-5.17, 3.46, 42.34], [-4.7, 0.91, 42.04], [-6.62, 4.92, 41.89], [-8.49, 0.59, 41.35], [-9.54, 3.1, 40.99], [-4.94, 2.42, 40.41], [-6.85, 3.45, 40.26], [-6.39, 0.93, 39.97], [-8.3, 1.96, 39.83], [-10.17, 1.27, 39.24], [-4.75, 3.78, 38.89], [-6.63, 4.49, 38.35], [-8.54, 3.47, 38.2], [-8.07, 0.92, 37.89], [-9.98, 4.93, 37.74], [-5.39, 0.6, 37.2], [-6.44, 3.12, 36.85], [-8.3, 2.43, 36.27], [-10.22, 3.46, 36.12], [-9.75, 0.94, 35.83], [-5.2, 1.97, 35.68], [-7.06, 1.28, 35.1], [-8.12, 3.8, 34.74], [-9.97, 4.51, 34.18], [-5.39, 3.48, 34.06], [-4.97, 0.93, 33.74], [-6.88, 4.94, 33.61], [-8.72, 0.66, 33.08], [-9.8, 3.21, 32.6], [-5.16, 2.43, 32.14], [-7.03, 3.45, 32.02], [-6.63, 0.93, 31.64], [-8.54, 2.0, 31.45], [-3.97, 1.14, 31.01], [-5.02, 3.58, 30.41], [-6.89, 4.59, 30.13], [-8.64, 3.5, 29.98], [-8.33, 0.92, 29.63], [-10.17, 4.91, 29.56], [-5.61, 0.24, 28.71]], "largest_force_eV_per_A": 0.059}, "notes_on_the_results": {"warnings": ["In the slab of HfZrO₄, the elements' potentials have shifted from the bulk's by amounts that differ by 0.34 eV, and their mean places its edges.", "HfZrO₄'s bare levels, and so the dipole, are those of its partly filled plane, and may be far from a real surface's. So may the line-up, where the crystals hardly bond.", "The joined cell has rearranged, moving an atom of Se in Se by 1.6 Å, and another search could end elsewhere."]}, "run_times": ["structure search with the learned potential PET-MAD and D3 (174 atoms): 573 s on 16 vCPUs (AMD EPYC).", "r²SCAN+rVV10 potentials and edges of a bulk crystal in our DFT code, 2 runs (3 to 12 atoms): 6 to 14 s each on 16 vCPUs (AMD EPYC, Intel Xeon).", "HSE06 band edges of a bulk crystal in our DFT code, 2 runs (3 to 12 atoms): 9 to 12 s each on 16 vCPUs (AMD EPYC).", "r²SCAN+rVV10 relaxation of a slab in our DFT code, 5 runs (54 to 174 atoms): 82 to 2,761 s each on 16 vCPUs (Intel Xeon).", "r²SCAN+rVV10 single point of a slab in our DFT code, 5 runs (54 to 174 atoms): 30 to 668 s each on 16 vCPUs (Intel Xeon)."]}